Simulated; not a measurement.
{"series": "The slip by 1/3[1 -1 0 0] on (0 0 0 1) in hcp Ru, by normal strain", "what_changes": "the normal strain", "about": "These values are gathered from the members' own records, and the series may have further members that aren't given here. A pair of members is compared in the methods that have both. The methods disagree on it if two put it in opposite orders, each by more than any stated margin, and it's otherwise too close to tell if one is within that margin. Signs are counted likewise. A percentage is null where the mean size is within the margin. Agreement between methods doesn't show that they're right.", "quantities": [{"quantity": "the highest energy on the straight path, in mJ/m²", "methods_and_checks": [{"for": ["−3% of normal strain", "+3% of normal strain"], "about": "r²SCAN relaxed a member in the DFT code, with plane waves and PAW, and any other functional is a single point on that structure, scaled to its own volume but for HSE06 and TASK. The strain lies along the normal, with the plane's lattice held. Every functional's energy is at r²SCAN's constant normal stress, and counts the work done against that, which is most of the strain's effect, so their agreement on it says little. The energy of slip hasn't been checked against measurements. The effect of strain or of carriers hasn't been checked against measurements."}, {"for": ["none"], "about": "r²SCAN relaxed a member in the DFT code, with plane waves and PAW, and any other functional is a single point on that structure, scaled to its own volume but for HSE06 and TASK. The energy of slip hasn't been checked against measurements."}], "members": [{"member": "−3% of normal strain", "r2SCAN": 1255.0, "PBEsol": 1276.0, "RPBE": 1150.0, "LDA": 1311.0}, {"member": "none", "r2SCAN": 1026.0, "PBEsol": 1048.0, "RPBE": 916.0, "LDA": 1086.0}, {"member": "+3% of normal strain", "r2SCAN": 802.0, "PBEsol": 831.0, "RPBE": 683.0, "LDA": 874.0}], "agreement": {"margin": 5.0, "all methods": {"on_each_member's_sign": {"agree": 3, "disagree": 0}, "on_each_pair's_order": {"agree": 3, "disagree": 0}}, "PBEsol against r2SCAN": {"on_each_member's_sign": {"agree": 3, "disagree": 0}, "on_each_pair's_order": {"agree": 3, "disagree": 0}, "mean_difference": 24.0, "mean_absolute_difference_as_percent_of_the_mean_size": 2.3, "mean_absolute_difference_in_changes_between_members_as_percent_of_their_mean_size": 1.8}, "RPBE against r2SCAN": {"on_each_member's_sign": {"agree": 3, "disagree": 0}, "on_each_pair's_order": {"agree": 3, "disagree": 0}, "mean_difference": -111.0, "mean_absolute_difference_as_percent_of_the_mean_size": 10.8, "mean_absolute_difference_in_changes_between_members_as_percent_of_their_mean_size": 3.1}, "LDA against r2SCAN": {"on_each_member's_sign": {"agree": 3, "disagree": 0}, "on_each_pair's_order": {"agree": 3, "disagree": 0}, "mean_difference": 62.7, "mean_absolute_difference_as_percent_of_the_mean_size": 6.1, "mean_absolute_difference_in_changes_between_members_as_percent_of_their_mean_size": 3.5}}}]}